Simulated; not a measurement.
{"property": "ideal tensile strength", "host": "CuI", "host_structure": "zinc-blende", "load": "tension along [1 1 0]", "series": ["Ideal strengths of zinc-blende CuI", "The ideal strength of zinc-blende crystals in tension along [1 1 0]"], "definition": "The crystal is stretched along [1 1 0], which is z, with its atoms and the other five stresses relaxed. The x axis is along [0 0 1]. The ideal strength is the first peak of the true stress against the engineering strain, along a path that keeps the cell's periodicity and the symmetry that the load leaves. It is an upper bound for a crystal with no defects, and real ones usually fail far below it.", "method": "r²SCAN, PBEsol and RPBE each relaxed the crystal and followed its own path, in VASP 6.6.1 (a patched build), in a cell of 2 atoms with 4,096 k-points and Gaussian smearing of 0.1 eV. All values are from plane waves to 600 eV and the PAW datasets Cu_GW and I. Stresses were corrected for the basis's Pulay stress. An optimiser of ours relaxed whatever the load's symmetry leaves free, until what was left should change the stress by about 1% or 0.02 GPa, though a point, even the peak, can be some 6% high where the crystal is about to give way. The highest point was then nudged, within that symmetry, and relaxed again more tightly. A fall of under 2% or 0.03 GPa isn't counted as a peak. The peak is the highest calculated point, so its strain can be off by half a step, and its stress can be about 2% low. HSE06 is a single point at r²SCAN's peak, on 125 k-points. Its stress is the slope of its energy along that path, with r²SCAN's change to the finer mesh added, so it only estimates its own peak. The runs had no spin. r²SCAN's path was tested near its highest stress, and further back if it was unstable there. The test took the phonons by finite displacements (Phonopy), at the 16 wavevectors of a supercell of 32 atoms with 48 k-points, and long waves in every direction from the elastic constants under that stress. It misses instabilities at other wavevectors, and any that has healed by that strain. Wavevectors are in the conventional cell's reciprocal vectors. Gaps are those on the k-mesh. There is no spin–orbit coupling, zero-point motion or temperature.", "known_errors": "On the cases calculated so far, the main method missed its check against published measurements, most of them taken from abstracts or at second hand: the limit in tension should be at least the strength of the best whiskers, nanowires and sheets, and was 2.4 times that at the median of 31 axes. But it was over 10% below in 5, mostly fcc metals along [1 1 0], whose measurements are themselves doubtful. Over all, the order was right in 84% of the pairs whose measurements differ by over 30%. In a sample of cases, a finer k-mesh with less smearing moved most peaks by under 1%, but several metals' by up to 7%. Where a curve pauses, the mesh can also decide whether that pause counts as the first peak, and so change the value severalfold. Single points in a second code, our DFT code, on the same structures gave most peak stresses within 2%, and all over 1 GPa within 6%. Where PBEsol's peak was estimated in the same way as HSE06's, as a test, it missed that functional's own by 1% at the median, but by over 10% in a few cases.", "peak_stress_GPa": {"r2SCAN": 4.85, "PBEsol": 5.64, "RPBE": 3.36, "HSE06": 4.57}, "agreement": "The methods span 2.28 GPa, or 50% of their mean size.", "strain_at_the_peak_percent": {"r2SCAN": 20.0, "PBEsol": 20.0, "RPBE": 15.0}, "how_the_path_ends": {"r2SCAN, PBEsol and RPBE": "The stress passes through a smooth peak."}, "earlier_instability": "In r²SCAN the path becomes unstable at about 16.6% strain and 4.73 GPa, which is 97% of its highest stress, by a soft phonon at q = (0, 0, 1). Beyond that the crystal would leave this path. It may fail there, or turn into a less symmetric form that carries more, which wasn't followed.", "peak_stress_over_modulus_under_this_load_r2SCAN": 0.108, "unstrained_crystal": {"space_group": "F-43m (216)", "conventional_cell_to_which_the_indices_refer": {"r2SCAN": {"a_ang": 6.013}, "PBEsol": {"a_ang": 5.939}, "RPBE": {"a_ang": 6.19}}, "modulus_under_this_load_from_the_elastic_constants_r2SCAN_GPa": 45, "the_same_from_a_parabola_through_the_path's_first_three_points_r2SCAN_GPa": 45, "structure_r2SCAN": {"cell_ang": [[3.007, -2.126, 2.126], [3.007, 2.126, 2.126], [0.0, 0.0, 4.252]], "atoms_ang": ["Cu 0.000 0.000 0.000", "I 1.503 0.000 2.126"]}}, "path_r2SCAN": {"columns": ["strain_percent", "stress_GPa", "energy_meV_per_atom", "volume_change_percent", "strain_along_x_percent", "strain_along_y_percent", "the_Cu–I_bond_that_stretches_most_ang", "gap_eV"], "rows": ["0.0 | -0.01 | 0.0 | 0.0 | 0.0 | 0.0 | 2.604 | 1.68", "1.0 | 0.44 | 0.3 | 0.4 | -0.7 | 0.1 | 2.608 | 1.65", "2.5 | 1.08 | 2.2 | 0.8 | -1.7 | 0.1 | 2.615 | 1.62", "5.0 | 2.07 | 8.7 | 1.5 | -3.6 | 0.3 | 2.631 | 1.57", "7.5 | 2.95 | 18.9 | 2.2 | -5.5 | 0.6 | 2.652 | 1.54", "10.0 | 3.69 | 32.2 | 2.8 | -7.4 | 0.9 | 2.677 | 1.52", "12.5 | 4.23 | 47.8 | 3.2 | -9.5 | 1.3 | 2.706 | 1.52", "15.0 | 4.6 | 64.9 | 3.6 | -11.5 | 1.8 | 2.739 | 1.53", "17.5 | 4.81 | 82.7 | 3.9 | -13.5 | 2.3 | 2.774 | 1.54", "20.0 | 4.85 | 100.6 | 4.0 | -15.6 | 2.7 | 2.811 | 1.54", "22.5 | 4.77 | 118.1 | 4.0 | -17.7 | 3.2 | 2.847 | 1.56", "25.0 | 4.63 | 135.0 | 4.0 | -19.6 | 3.4 | 2.885 | 1.5"]}, "tests_of_stability_r2SCAN": {"columns": ["strain_percent", "lowest_phonon", "stiffness_of_the_softest_long_wave_GPa"], "rows": ["10.0 | 1.11 THz at q = (0, 0.5, -0.5) | 6.8", "15.0 | 0.74 THz at q = (0, 0, 1) | 3.8", "17.5 | 0.57i THz at q = (0, 0, 1) | 1.9"]}, "path_PBEsol_strain_percent_and_stress_GPa": "0.0 0.01; 1.0 0.45; 2.5 1.15; 5.0 2.25; 7.5 3.23; 10.0 4.08; 12.5 4.76; 15.0 5.27; 17.5 5.55; 20.0 5.64; 22.5 5.62; 25.0 5.49", "path_RPBE_strain_percent_and_stress_GPa": "0.0 0.0; 1.0 0.38; 2.5 0.9; 5.0 1.73; 7.5 2.41; 10.0 2.9; 12.5 3.21; 15.0 3.36; 17.5 3.32; 20.0 3.16", "at_the_highest_stress_r2SCAN": {"space_group": "Imm2 (44)", "stresses_xx_yy_zz_yz_xz_xy_GPa_tension_positive": [0.01, -0.01, 4.85, 0.0, 0.0, 0.0], "bonds_in_the_cell_with_their_lengths_unstrained_and_here_ang": ["2 Cu–I: 2.60 to 2.81", "2 Cu–I: 2.60 to 2.57"], "structure": {"cell_ang": [[2.539, -2.183, 2.551], [2.539, 2.183, 2.551], [0.0, 0.0, 5.103]], "atoms_ang": ["Cu 0.045 0.000 0.000", "I 1.224 0.000 2.551"]}}, "gaps_there_on_HSE06's_mesh_eV": {"HSE06": 2.53, "r2SCAN": 1.56}, "run_times": ["r²SCAN relaxation of the crystal, in VASP (2 atoms): 203 s on 16 vCPUs (AMD EPYC).", "r²SCAN relaxations along the path, in VASP (2 atoms): 1,037 s on 16 vCPUs (AMD EPYC).", "HSE06 single point at the peak, in VASP (2 atoms): 133 s on 32 vCPUs (Intel Xeon).", "r²SCAN single point at the peak, in VASP (2 atoms): 18 s on 16 vCPUs (AMD EPYC).", "r²SCAN phonons and stiffness of the unstrained crystal, in VASP (32 atoms): 3,967 s on 32 vCPUs (AMD EPYC).", "r²SCAN phonons and stiffness of the strained crystal, in VASP, 3 runs (32 atoms): 3,905 to 7,359 s each on 32 vCPUs (AMD EPYC, Intel Xeon).", "PBEsol relaxation of the crystal, in VASP (2 atoms): 26 s on 16 vCPUs (AMD EPYC).", "PBEsol relaxations along the path, in VASP (2 atoms): 649 s on 16 vCPUs (AMD EPYC).", "RPBE relaxation of the crystal, in VASP (2 atoms): 40 s on 16 vCPUs (AMD EPYC).", "RPBE relaxations along the path, in VASP (2 atoms): 494 s on 16 vCPUs (AMD EPYC)."]}